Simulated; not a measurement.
{"subject": "Diffusion of Ta's own atoms along the Σ5 (210)[001] symmetric tilt boundary of Ta (bcc)", "series": ["Solutes and the host's own atoms diffusing along the Σ5 (210)[001] symmetric tilt boundary of Ta (bcc), in which the moving element changes", "Diffusion of the host's own atoms along grain boundaries of Ta (bcc), in which the boundary changes", "Diffusion of the host's own atoms along the Σ5 (210)[001] symmetric tilt boundary of metals, in which the host changes"], "method": "Plane-wave PAW r²SCAN, at a cutoff of 330 eV, with no spin–orbit coupling, zero-point energy, tunnelling or entropy. The periodic cell has 224 sites and one defect, 12.4 Å from its images. Its size is fixed, as are the atoms at its second boundary, 14.1 Å away. The perfect crystal's cell has 128 sites, and meshes that are about as dense. A learned potential proposed the defect's forms and the hops between them, some of several atoms at once, within about 4.5 Å of the boundary. An optimiser of ours then relaxed on r²SCAN's forces the forms that might be lowest, and the forms and saddles of the lowest routes, aiming at 0.03 eV/Å, on 3 k-points and with a Gaussian smearing of 0.25 eV. Those runs had no spin. Hops in which atoms pass from site to site in a ring round the cell were left out. Each relaxed hop was traced from end to end, in steps that move no atom by more than about 1 Å, so a short one may have no points but its ends and its top. No frequencies were calculated. Each energy is a single point on 15 k-points, with a search for lower electronic states, extrapolated from a smearing of 0.15 eV. There the program solves a few k-points and interpolates to the rest, and the search's trials take a coarser mesh. The other methods are such single points on r²SCAN's deciding structures, on 15 k-points, scaled to their own volume of Ta: PBEsol (300 eV, lengths × 0.9924) and RPBE (300 eV, lengths × 1.0104). Lengths, charges and moments are r²SCAN's. A route is a chain of hops that carries the defect on without end, at least partly along the named direction, and its migration barrier is its highest point over that defect's lowest form. An activation energy adds the cost of forming that defect, with the host's atoms taken from or given to the perfect crystal.", "known_errors": "In random cases without a gap, a second search, twice as hard and on another potential, changed the easiest direction's value by 0.03 eV on average (2% of the mean value), and by over 0.1 eV in 4 of 32, and the other direction's by 0.02 eV on average (1% of the mean value), and by over 0.1 eV in 3 of 32. In tests, mostly of metals' grain boundaries, a new search in a cell of about twice the area changed the easiest direction's value by 0.15 eV on average (8% of the mean value), and by over 0.1 eV in 7 of 12, and the other direction's by 0.13 eV on average (6% of the mean value), and by over 0.1 eV in 3 of 11. One ordered boundary or interface at 0 K isn't a real one, which is more disordered and has many routes.", "lab_check": "This sort missed its lab check, of activation energies in metals. Differences between guests in one metal were off by 0.41 eV, or 148% of their measured size. Differences between metals' self-diffusion were off by 0.50 eV, or 54% of their measured size. Most guests' measurements are of the triple product, which includes segregation, and were compared with the route's top over the guest in the perfect crystal. The median of three of our higher-energy boundaries stood for a polycrystal. Each was taken in its easiest direction, though a real polycrystal needs the harder ones too.", "clean_boundary": {"method": "r²SCAN", "crystal": "bcc", "sigma": 5, "disorientation_deg": 36.87, "energy_J_m2": 1.432, "excess_volume_A": 0.26, "roomiest_hole_radius_A": 2.14, "roomiest_hole_radius_in_the_bulk_A": 1.85, "repeat_in_coincidence_cells": 3, "found_by": "A search of 24,190 trials on interatomic potentials, ranked by the learned PET-MAD, varied the grains' slide, the boundary's number of atoms and its repeat, at the crystal's composition. r²SCAN relaxed the lowest candidates, and this is the lowest of those that ended soundly, or the simplest that ties with it. Another form lies within 3% of its energy.", "parted_faces": "That work of separation is to the faces that its cut leaves. "}, "in_the_perfect_crystal": [{"defect": "the Ta vacancy", "searched": {"PET-MAD": {"starts": 5, "forms": 1, "paths": 2}, "r²SCAN": {"forms": 1, "paths": 1}}, "forms": [{"form": "A", "emptiest_Ta_site_before_it_was_emptied": {"neighbours_A": {"Ta": [2.86, 2.86, 2.86, 2.86, 2.86, 2.86, 2.86, 2.86, 3.3, 3.3, 3.3, 3.3, 3.3, 3.3]}, "next_atom_beyond_those_A": 4.67, "Voronoi_volume_A3": 18.0}, "nearest_atom_to_that_site_now_A": 2.7, "over_the_lowest_form_eV": {"r²SCAN": 0.0}}], "formation_energy_eV": {"r²SCAN": 3.07, "PBEsol": 3.09, "RPBE": 2.85}, "main_hops": [{"hop": 1, "between_forms": ["A", "A"], "atoms_that_move_A": [["Ta", 2.53]], "Ta_at_the_top": {"neighbours_A": {"Ta": [2.79, 2.79, 2.79, 2.8, 2.8, 2.8]}, "next_atom_beyond_those_A": 3.43, "Voronoi_volume_A3": 21.2, "Bader_charge_e": -0.01}, "top_over_its_two_ends_eV": {"r²SCAN": [0.82, 0.82]}, "top_over_the_lowest_form_eV": {"r²SCAN": 0.82}}], "lowest_route_in_any_direction": {"hops_in_a_repeat": 1, "repeat_A": 2.86, "highest_hop": 1, "migration_barrier_eV": {"r²SCAN": 0.82, "PBEsol": 0.75, "RPBE": 0.73}}}, {"defect": "the Ta interstitial", "searched": {"PET-MAD": {"starts": 35, "forms": 2, "paths": 24}, "r²SCAN": {"forms": 2, "paths": 1}}, "forms": [{"form": "A", "Ta_atom_farthest_off_a_site": {"neighbours_A": {"Ta": [2.44, 2.44, 2.8, 2.8, 2.8, 2.8, 2.81, 2.81]}, "next_atom_beyond_those_A": 3.61, "Voronoi_volume_A3": 16.5, "from_the_nearest_Ta_site_A": 1.41, "Bader_charge_e": -0.47}, "host_atoms_well_off_their_sites": 3, "over_the_lowest_form_eV": {"r²SCAN": 0.0}}, {"form": "B", "Ta_atom_farthest_off_a_site": {"neighbours_A": {"Ta": [2.35, 2.5, 2.5, 2.76, 2.76, 3.06, 3.07, 3.07, 3.08]}, "next_atom_beyond_those_A": 3.43, "Voronoi_volume_A3": 16.3, "from_the_nearest_Ta_site_A": 1.18, "Bader_charge_e": -0.51}, "host_atoms_well_off_their_sites": 2, "over_the_lowest_form_eV": {"r²SCAN": 0.72}}], "formation_energy_eV": {"r²SCAN": 4.92, "PBEsol": 5.14, "RPBE": 4.86}, "main_hops": [{"hop": 1, "between_forms": ["A", "A"], "atoms_that_move_A": [["Ta", 0.84], ["Ta", 0.83], ["Ta", 0.83]], "Ta_at_the_top": {"neighbours_A": {"Ta": [2.44, 2.45, 2.75, 2.76, 2.76, 2.91, 2.92, 2.92]}, "next_atom_beyond_those_A": 3.31, "Voronoi_volume_A3": 16.5, "Bader_charge_e": -0.41}, "top": "Its higher end, as no barrier was found between the two.", "top_over_its_two_ends_eV": {"r²SCAN": [0.0, 0.0]}, "top_over_the_lowest_form_eV": {"r²SCAN": 0.0}}], "lowest_route_in_any_direction": {"hops_in_a_repeat": 1, "repeat_A": 5.72, "highest_hop": 1, "migration_barrier_eV": {"r²SCAN": 0.0, "PBEsol": 0.0, "RPBE": 0.0}}}], "at_the_boundary": [{"defect": "the Ta vacancy", "searched": {"PET-MAD": {"starts": 51, "forms": 17, "paths": 74}, "r²SCAN": {"forms": 6, "paths": 6, "further_tops_looked_at": 1}}, "forms": [{"form": "A", "emptiest_Ta_site_before_it_was_emptied": {"height_A": 2.43, "neighbours_A": {"Ta": [2.63, 2.68, 2.73, 2.76, 2.79, 2.87, 3.08, 3.1, 3.18, 3.24, 3.27, 3.34, 3.39]}, "next_atom_beyond_those_A": 4.46, "Voronoi_volume_A3": 17.6}, "nearest_atom_to_that_site_now_A": 1.88, "over_the_lowest_form_eV": {"r²SCAN": 0.0}}, {"form": "B", "emptiest_Ta_site_before_it_was_emptied": {"height_A": 2.35, "neighbours_A": {"Ta": [2.68, 2.79, 2.79, 2.8, 2.83, 2.85, 3.05, 3.09, 3.16, 3.24, 3.32]}, "next_atom_beyond_those_A": 3.52, "Voronoi_volume_A3": 18.3}, "nearest_atom_to_that_site_now_A": 1.68, "host_atoms_well_off_their_sites": 2, "over_the_lowest_form_eV": {"r²SCAN": 0.65}}, {"form": "C", "emptiest_Ta_site_before_it_was_emptied": {"height_A": 1.31, "neighbours_A": {"Ta": [2.67, 2.72, 2.73, 2.8, 2.8, 2.83, 2.84, 2.91, 2.94, 3.07, 3.14, 3.25]}, "next_atom_beyond_those_A": 4.33, "Voronoi_volume_A3": 16.6}, "nearest_atom_to_that_site_now_A": 2.19, "over_the_lowest_form_eV": {"r²SCAN": 0.69}}, {"form": "D", "emptiest_Ta_site_before_it_was_emptied": {"height_A": 0.55, "neighbours_A": {"Ta": [2.63, 2.73, 2.8, 2.8, 2.8, 2.84, 2.89, 2.94, 3.01, 3.07, 3.08, 3.25]}, "next_atom_beyond_those_A": 4.19, "Voronoi_volume_A3": 16.9}, "nearest_atom_to_that_site_now_A": 2.05, "over_the_lowest_form_eV": {"r²SCAN": 0.78}}, {"form": "E", "emptiest_Ta_site_before_it_was_emptied": {"height_A": 2.87, "neighbours_A": {"Ta": [2.71, 2.79, 2.79, 2.83, 2.87, 2.92, 2.96, 3.14, 3.27, 3.28, 3.43]}, "next_atom_beyond_those_A": 3.47, "Voronoi_volume_A3": 18.8}, "nearest_atom_to_that_site_now_A": 1.51, "host_atoms_well_off_their_sites": 2, "over_the_lowest_form_eV": {"r²SCAN": 1.24}}, {"form": "F", "emptiest_Ta_site_before_it_was_emptied": {"height_A": 0.02, "neighbours_A": {"Ta": [2.68, 2.73, 2.8, 2.9, 2.92, 2.93, 2.96, 3.16, 3.17, 3.2, 3.35]}, "next_atom_beyond_those_A": 3.39, "Voronoi_volume_A3": 18.7}, "nearest_atom_to_that_site_now_A": 2.1, "over_the_lowest_form_eV": {"r²SCAN": 1.25}}], "formation_energy_eV": {"r²SCAN": 0.92, "PBEsol": 0.92, "RPBE": 0.83}, "main_hops": [{"hop": 1, "between_forms": ["A", "C"], "atoms_that_move_A": [["Ta", 2.04], ["Ta", 1.69]], "Ta_at_the_top": {"height_A": 2.31, "neighbours_A": {"Ta": [2.7, 2.84, 2.91, 2.91, 2.99, 3.05, 3.09, 3.14, 3.39, 3.43]}, "next_atom_beyond_those_A": 3.53, "Voronoi_volume_A3": 20.9, "Bader_charge_e": -0.09}, "top_over_its_two_ends_eV": {"r²SCAN": [0.75, 0.06]}, "top_over_the_lowest_form_eV": {"r²SCAN": 0.75}}, {"hop": 2, "between_forms": ["D", "A"], "atoms_that_move_A": [["Ta", 1.56]], "Ta_at_the_top": {"height_A": 1.69, "neighbours_A": {"Ta": [2.65, 2.88, 2.97, 2.98, 3.0, 3.07, 3.15, 3.24, 3.3]}, "next_atom_beyond_those_A": 3.52, "Voronoi_volume_A3": 21.6, "Bader_charge_e": 0.16}, "top_over_its_two_ends_eV": {"r²SCAN": [0.05, 0.83]}, "top_over_the_lowest_form_eV": {"r²SCAN": 0.83}}, {"hop": 3, "between_forms": ["C", "D"], "atoms_that_move_A": [["Ta", 1.69]], "Ta_at_the_top": {"height_A": 1.5, "neighbours_A": {"Ta": [2.72, 2.79, 2.85, 2.86, 2.89, 2.9, 2.93, 3.08, 3.3, 3.32, 3.34]}, "next_atom_beyond_those_A": 3.65, "Voronoi_volume_A3": 20.0, "Bader_charge_e": 0.12}, "top_over_its_two_ends_eV": {"r²SCAN": [0.41, 0.32]}, "top_over_the_lowest_form_eV": {"r²SCAN": 1.1}}, {"hop": 4, "between_forms": ["B", "C"], "atoms_that_move_A": [["Ta", 2.52], ["Ta", 2.39], ["Ta", 1.73], ["Ta", 0.82]], "Ta_at_the_top": {"height_A": 0.56, "neighbours_A": {"Ta": [2.73, 2.75, 2.79, 2.8, 2.99, 3.02, 3.08, 3.16, 3.28, 3.42]}, "next_atom_beyond_those_A": 3.51, "Voronoi_volume_A3": 19.7, "Bader_charge_e": -0.03}, "top_over_its_two_ends_eV": {"r²SCAN": [0.58, 0.54]}, "top_over_the_lowest_form_eV": {"r²SCAN": 1.23}}, {"hop": 5, "between_forms": ["B", "F"], "atoms_that_move_A": [["Ta", 1.63], ["Ta", 1.0]], "Ta_at_the_top": {"height_A": 1.4, "neighbours_A": {"Ta": [2.73, 2.83, 2.86, 3.04, 3.12, 3.14, 3.22, 3.29, 3.35]}, "next_atom_beyond_those_A": 3.6, "Voronoi_volume_A3": 22.7, "Bader_charge_e": 0.03}, "top_over_its_two_ends_eV": {"r²SCAN": [0.66, 0.05]}, "top_over_the_lowest_form_eV": {"r²SCAN": 1.31}}, {"hop": 6, "between_forms": ["A", "F"], "atoms_that_move_A": [["Ta", 1.91]], "Ta_at_the_top": {"height_A": 1.65, "neighbours_A": {"Ta": [2.59, 2.6, 2.85, 2.86, 2.86, 2.96, 3.07]}, "next_atom_beyond_those_A": 3.4, "Voronoi_volume_A3": 20.8, "Bader_charge_e": -0.14}, "top_over_its_two_ends_eV": {"r²SCAN": [1.47, 0.22]}, "top_over_the_lowest_form_eV": {"r²SCAN": 1.47}}], "lowest_route_along_[001]": {"hops_in_a_repeat": 4, "repeat_A": {"[001]": 9.91, "[1-20]": 0.0}, "highest_hop": 6, "migration_barrier_eV": {"r²SCAN": 1.47, "PBEsol": 1.5, "RPBE": 1.42}}, "lowest_route_along_[1-20]": {"hops_in_a_repeat": 3, "repeat_A": {"[001]": 0.0, "[1-20]": 7.39}, "highest_hop": 3, "migration_barrier_eV": {"r²SCAN": 1.1, "PBEsol": 0.83, "RPBE": 0.98}}}, {"defect": "the Ta interstitial", "searched": {"PET-MAD": {"starts": 257, "forms": 20, "paths": 282}, "r²SCAN": {"forms": 10, "paths": 6, "further_tops_looked_at": 14}}, "forms": [{"form": "A", "Ta_atom_farthest_off_a_site": {"height_A": 1.51, "neighbours_A": {"Ta": [2.54, 2.58, 2.71, 2.75, 2.96, 2.97, 2.98, 2.99, 3.02]}, "next_atom_beyond_those_A": 3.23, "Voronoi_volume_A3": 17.4, "from_the_nearest_Ta_site_A": 1.52, "Bader_charge_e": -0.29}, "host_atoms_well_off_their_sites": 2, "over_the_lowest_form_eV": {"r²SCAN": 0.0}}, {"form": "B", "Ta_atom_farthest_off_a_site": {"height_A": 1.15, "neighbours_A": {"Ta": [2.49, 2.61, 2.71, 2.8, 2.88, 2.9, 2.93, 3.04, 3.13]}, "next_atom_beyond_those_A": 3.2, "Voronoi_volume_A3": 17.2, "from_the_nearest_Ta_site_A": 1.25, "Bader_charge_e": -0.35}, "host_atoms_well_off_their_sites": 2, "over_the_lowest_form_eV": {"r²SCAN": 0.01}}, {"form": "C", "Ta_atom_farthest_off_a_site": {"height_A": 1.17, "neighbours_A": {"Ta": [2.52, 2.61, 2.76, 2.81, 2.85, 2.88, 3.0, 3.05, 3.12]}, "next_atom_beyond_those_A": 3.32, "Voronoi_volume_A3": 17.6, "from_the_nearest_Ta_site_A": 1.33, "Bader_charge_e": -0.23}, "host_atoms_well_off_their_sites": 4, "over_the_lowest_form_eV": {"r²SCAN": 0.29}}, {"form": "D", "Ta_atom_farthest_off_a_site": {"height_A": 1.09, "neighbours_A": {"Ta": [2.62, 2.63, 2.66, 2.77, 2.8, 2.9, 2.97, 3.2]}, "next_atom_beyond_those_A": 3.3, "Voronoi_volume_A3": 18.0, "from_the_nearest_Ta_site_A": 1.69, "Bader_charge_e": -0.29}, "host_atoms_well_off_their_sites": 3, "over_the_lowest_form_eV": {"r²SCAN": 0.41}}, {"form": "E", "Ta_atom_farthest_off_a_site": {"height_A": 3.51, "neighbours_A": {"Ta": [2.48, 2.5, 2.66, 2.85, 2.85, 2.88, 2.92, 2.94, 3.19, 3.23]}, "next_atom_beyond_those_A": 3.75, "Voronoi_volume_A3": 17.1, "from_the_nearest_Ta_site_A": 1.51, "Bader_charge_e": -0.42}, "host_atoms_well_off_their_sites": 2, "over_the_lowest_form_eV": {"r²SCAN": 0.63}}, {"form": "F", "Ta_atom_farthest_off_a_site": {"height_A": 3.7, "neighbours_A": {"Ta": [2.43, 2.49, 2.64, 2.82, 2.88, 2.89, 2.9, 2.99]}, "next_atom_beyond_those_A": 3.16, "Voronoi_volume_A3": 16.8, "from_the_nearest_Ta_site_A": 1.53, "Bader_charge_e": -0.44}, "host_atoms_well_off_their_sites": 2, "over_the_lowest_form_eV": {"r²SCAN": 0.72}}, {"form": "G", "Ta_atom_farthest_off_a_site": {"height_A": 1.76, "neighbours_A": {"Ta": [2.75, 2.76, 2.77, 2.78, 2.79, 2.88, 2.92, 2.92, 3.16, 3.25, 3.26, 3.37, 3.42]}, "next_atom_beyond_those_A": 4.05, "Voronoi_volume_A3": 17.6, "from_the_nearest_Ta_site_A": 1.61, "Bader_charge_e": -0.09}, "host_atoms_well_off_their_sites": 5, "over_the_lowest_form_eV": {"r²SCAN": 0.97}}, {"form": "H", "Ta_atom_farthest_off_a_site": {"height_A": 1.67, "neighbours_A": {"Ta": [2.77, 2.8, 2.81, 2.82, 2.87, 2.89, 2.89, 2.9, 3.13, 3.22, 3.29, 3.29, 3.46]}, "next_atom_beyond_those_A": 3.97, "Voronoi_volume_A3": 17.9, "from_the_nearest_Ta_site_A": 1.51, "Bader_charge_e": -0.04}, "host_atoms_well_off_their_sites": 5, "over_the_lowest_form_eV": {"r²SCAN": 0.97}}, {"form": "I", "Ta_atom_farthest_off_a_site": {"height_A": 1.66, "neighbours_A": {"Ta": [2.77, 2.78, 2.8, 2.82, 2.83, 2.83, 2.87, 2.9, 3.16, 3.31, 3.34, 3.41, 3.51, 3.56]}, "next_atom_beyond_those_A": 4.44, "Voronoi_volume_A3": 17.7, "from_the_nearest_Ta_site_A": 1.45, "Bader_charge_e": -0.05}, "host_atoms_well_off_their_sites": 7, "over_the_lowest_form_eV": {"r²SCAN": 1.11}}, {"form": "J", "Ta_atom_farthest_off_a_site": {"height_A": 1.89, "neighbours_A": {"Ta": [2.7, 2.72, 2.73, 2.73, 2.8, 2.81, 2.85, 3.06, 3.29, 3.33]}, "next_atom_beyond_those_A": 3.4, "Voronoi_volume_A3": 17.8, "from_the_nearest_Ta_site_A": 1.45, "Bader_charge_e": -0.26}, "host_atoms_well_off_their_sites": 4, "over_the_lowest_form_eV": {"r²SCAN": 1.42}}], "formation_energy_eV": {"r²SCAN": 0.94, "PBEsol": 1.01, "RPBE": 0.95}, "main_hops": [{"hop": 1, "between_forms": ["B", "E"], "atoms_that_move_A": [["Ta", 2.65], ["Ta", 1.26], ["Ta", 1.02]], "Ta_at_the_top": {"height_A": 2.63, "neighbours_A": {"Ta": [2.45, 2.57, 2.73, 2.74, 2.82, 2.95, 3.03, 3.19]}, "next_atom_beyond_those_A": 3.52, "Voronoi_volume_A3": 18.2, "Bader_charge_e": -0.27}, "top_over_its_two_ends_eV": {"r²SCAN": [0.95, 0.33]}, "top_over_the_lowest_form_eV": {"r²SCAN": 0.96}}, {"hop": 2, "between_forms": ["H", "G"], "atoms_that_move_A": [["Ta", 0.34]], "Ta_at_the_top": {"height_A": 0.07, "neighbours_A": {"Ta": [2.82, 2.89, 2.9, 2.93, 3.0, 3.04, 3.09, 3.19, 3.19, 3.23, 3.26, 3.44, 3.57]}, "next_atom_beyond_those_A": 3.75, "Voronoi_volume_A3": 20.4, "Bader_charge_e": 0.02}, "top": "Its higher end, as no barrier was found between the two.", "top_over_its_two_ends_eV": {"r²SCAN": [0.0, 0.0]}, "top_over_the_lowest_form_eV": {"r²SCAN": 0.97}}, {"hop": 3, "between_forms": ["B", "J"], "atoms_that_move_A": [["Ta", 1.24], ["Ta", 1.19], ["Ta", 1.15], ["Ta", 0.92]], "Ta_at_the_top": {"height_A": 1.87, "neighbours_A": {"Ta": [2.7, 2.71, 2.73, 2.75, 2.76, 2.81, 2.84, 2.99, 3.21, 3.32, 3.48, 3.5]}, "next_atom_beyond_those_A": 3.87, "Voronoi_volume_A3": 17.5, "Bader_charge_e": -0.32}, "top_over_its_two_ends_eV": {"r²SCAN": [1.45, 0.03]}, "top_over_the_lowest_form_eV": {"r²SCAN": 1.45}}, {"hop": 4, "between_forms": ["B", "J"], "atoms_that_move_A": [["Ta", 2.08], ["Ta", 1.71], ["Ta", 1.45], ["Ta", 0.95], ["Ta", 0.82]], "Ta_at_the_top": {"height_A": 2.08, "neighbours_A": {"Ta": [2.65, 2.81, 2.82, 2.9, 2.93, 2.95, 2.98, 3.07, 3.28, 3.31, 3.31]}, "next_atom_beyond_those_A": 3.76, "Voronoi_volume_A3": 19.4, "Bader_charge_e": -0.13}, "top_over_its_two_ends_eV": {"r²SCAN": [1.5, 0.09]}, "top_over_the_lowest_form_eV": {"r²SCAN": 1.51}}, {"hop": 5, "between_forms": ["B", "G"], "atoms_that_move_A": [["Ta", 2.53], ["Ta", 2.51], ["Ta", 1.65], ["Ta", 1.2], ["Ta", 1.18], ["Ta", 0.86], ["Ta", 0.85], ["Ta", 0.81]], "Ta_at_the_top": {"height_A": 0.94, "neighbours_A": {"Ta": [2.65, 2.73, 2.79, 2.8, 2.92, 2.96, 3.25, 3.33]}, "next_atom_beyond_those_A": 3.37, "Voronoi_volume_A3": 19.8, "Bader_charge_e": 0.0}, "top_over_its_two_ends_eV": {"r²SCAN": [1.58, 0.62]}, "top_over_the_lowest_form_eV": {"r²SCAN": 1.59}}, {"hop": 6, "between_forms": ["E", "H"], "atoms_that_move_A": [["Ta", 1.61], ["Ta", 1.55], ["Ta", 1.36], ["Ta", 0.96], ["Ta", 0.91], ["Ta", 0.84]], "Ta_at_the_top": {"height_A": 1.69, "neighbours_A": {"Ta": [2.54, 2.61, 2.74, 2.88, 2.9, 2.9, 2.91, 2.92, 3.04, 3.12]}, "next_atom_beyond_those_A": 3.48, "Voronoi_volume_A3": 17.4, "Bader_charge_e": -0.25}, "top_over_its_two_ends_eV": {"r²SCAN": [0.97, 0.63]}, "top_over_the_lowest_form_eV": {"r²SCAN": 1.6}}], "lowest_route_along_[001]": {"hops_in_a_repeat": 4, "repeat_A": {"[001]": 9.91, "[1-20]": 0.0}, "highest_hop": 6, "migration_barrier_eV": {"r²SCAN": 1.6, "PBEsol": 1.48, "RPBE": 1.56}}, "lowest_route_along_[1-20]": {"hops_in_a_repeat": 2, "repeat_A": {"[001]": 0.0, "[1-20]": 7.39}, "highest_hop": 4, "migration_barrier_eV": {"r²SCAN": 1.51, "PBEsol": 1.53, "RPBE": 1.37}}}], "result": {"in the perfect crystal": {"carried_in_r²SCAN_by": "the Ta vacancy", "activation_energy_eV": {"r²SCAN": 3.89, "PBEsol": 3.84, "RPBE": 3.58}}, "along [001]": {"carried_in_r²SCAN_by": "the Ta vacancy", "activation_energy_eV": {"r²SCAN": 2.39, "PBEsol": 2.42, "RPBE": 2.25}}, "along [1-20]": {"carried_in_r²SCAN_by": "the Ta vacancy", "activation_energy_eV": {"r²SCAN": 2.02, "PBEsol": 1.75, "RPBE": 1.82}}, "easiest_direction_less_the_perfect_crystal_eV": {"r²SCAN": -1.87, "PBEsol": -2.09, "RPBE": -1.76}, "agreement": "The methods agree on the sign. In r²SCAN, PBEsol and RPBE the activation energy is lower along the boundary. They span 0.33 eV, or 16% of the largest.", "log10_rates": {"about": "The common logarithm of (kT/h) exp(−E/kT), per second, with that activation energy as E. The prefactor is assumed, and entropies and correlation are left out, so it may be off by a few powers of ten.", "at_100_C": {"easiest direction": {"r²SCAN": -14.4, "PBEsol": -10.7, "RPBE": -11.7, "spread": 3.7}, "perfect crystal": {"r²SCAN": -39.6, "PBEsol": -39.0, "RPBE": -35.5, "spread": 4.1}}, "at_400_C": {"easiest direction": {"r²SCAN": -2.0, "PBEsol": 0.0, "RPBE": -0.5, "spread": 2.0}, "perfect crystal": {"r²SCAN": -16.0, "PBEsol": -15.6, "RPBE": -13.7, "spread": 2.3}}}}, "structures": {"of": "the Ta vacancy, at the boundary, relaxed in r²SCAN", "cell_A": [[9.9145, 7.3898, 0.0], [-9.9145, 7.3898, 0.0], [0.0, 0.0, 28.1144]], "boundary_at_z_A": 14.06, "symbols": "Ta Ta Ta Ta Ta Ta Ta Ta Ta Ta Ta Ta Ta Ta Ta Ta Ta Ta Ta Ta Ta Ta Ta Ta Ta Ta Ta Ta Ta Ta Ta Ta Ta Ta Ta Ta Ta Ta Ta Ta Ta Ta Ta Ta Ta Ta Ta Ta Ta Ta Ta Ta Ta Ta Ta Ta Ta Ta Ta Ta Ta Ta Ta Ta Ta Ta Ta Ta Ta Ta Ta Ta Ta Ta Ta Ta Ta Ta Ta Ta Ta Ta Ta Ta Ta Ta Ta Ta Ta Ta Ta Ta Ta Ta Ta Ta Ta Ta Ta Ta Ta Ta Ta Ta Ta Ta Ta Ta Ta Ta Ta Ta Ta Ta Ta Ta Ta Ta Ta Ta Ta Ta Ta Ta Ta Ta Ta Ta Ta Ta Ta Ta Ta Ta Ta Ta Ta Ta Ta Ta Ta Ta Ta Ta Ta Ta Ta Ta Ta Ta Ta Ta Ta Ta Ta Ta Ta Ta Ta Ta Ta Ta Ta Ta Ta Ta Ta Ta Ta Ta Ta Ta Ta Ta Ta Ta Ta Ta Ta Ta Ta Ta Ta Ta Ta Ta Ta Ta Ta Ta Ta Ta Ta Ta Ta Ta Ta Ta Ta Ta Ta Ta Ta Ta Ta Ta Ta Ta Ta Ta Ta Ta Ta Ta Ta Ta Ta Ta Ta Ta Ta Ta Ta", "lowest_form_A": [[2.48, 3.05, 0.0], [7.44, 1.54, 0.0], [0.8, 0.69, 0.02], [6.15, 6.2, 0.55], [5.23, 3.34, 0.74], [7.93, 4.27, 1.31], [3.5, 5.59, 1.38], [0.66, 5.25, 1.45], [4.3, 5.25, 26.66], [1.45, 5.59, 26.74], [6.94, 4.27, 26.8], [9.64, 3.34, 27.37], [8.72, 6.2, 27.56], [4.16, 0.69, 28.09], [2.48, 10.44, 0.0], [7.44, 8.93, 0.0], [0.8, 8.08, 0.02], [6.15, 13.59, 0.55], [5.23, 10.73, 0.74], [7.93, 11.66, 1.31], [3.5, 12.98, 1.38], [0.66, 12.64, 1.45], [4.3, 12.64, 26.66], [1.45, 12.98, 26.74], [6.94, 11.66, 26.8], [9.64, 10.73, 27.37], [8.72, 13.59, 27.56], [4.16, 8.08, 28.09], [8.53, 7.22, 2.21], [0.12, 2.45, 2.23], [2.11, 0.4, 2.35], [5.34, 0.47, 2.44], [3.69, 2.68, 2.89], [7.11, 2.4, 3.05], [5.54, 4.85, 3.48], [2.07, 4.78, 3.77], [8.8, 4.66, 3.87], [0.42, 6.96, 4.5], [3.7, 7.0, 4.53], [7.03, 7.01, 4.57], [2.02, 1.89, 5.07], [5.37, 1.88, 5.21], [8.76, 1.81, 5.25], [3.75, 4.1, 5.87], [7.04, 4.04, 5.96], [0.45, 4.08, 6.07], [2.11, 6.33, 6.73], [5.35, 6.27, 6.73], [8.69, 6.27, 6.68], [3.75, 1.16, 7.38], [0.43, 1.14, 7.38], [7.11, 1.09, 7.51], [5.4, 3.37, 8.09], [2.07, 3.36, 8.16], [8.71, 3.33, 8.24], [3.66, 5.62, 9.08], [0.41, 5.53, 8.92], [6.97, 5.53, 8.97], [2.06, 0.44, 9.5], [5.4, 0.44, 9.65], [3.8, 2.75, 10.2], [7.08, 2.58, 10.31], [0.56, 2.63, 10.6], [1.61, 5.53, 11.37], [8.58, 4.76, 11.18], [-0.89, 7.63, 10.16], [7.07, 7.02, 11.72], [5.17, 4.9, 11.7], [3.57, 0.19, 11.83], [5.59, 2.18, 12.58], [8.41, 1.89, 12.68], [2.95, 3.25, 12.67], [0.28, 3.94, 13.37], [1.22, 1.19, 13.47], [5.84, 6.66, 14.07], [7.52, 4.32, 14.22], [2.48, 5.8, 14.16], [9.13, 6.71, 14.09], [3.76, 1.19, 14.55], [4.68, 4.04, 14.78], [2.01, 3.07, 15.38], [6.4, 1.79, 15.39], [9.32, 2.03, 15.37], [1.38, 0.12, 16.24], [9.81, 4.87, 16.29], [7.83, 6.95, 16.42], [4.57, 6.93, 16.46], [6.19, 4.71, 16.94], [2.79, 4.98, 17.07], [4.36, 2.51, 17.5], [7.86, 2.61, 17.69], [1.08, 2.71, 17.91], [9.48, 0.39, 18.37], [6.24, 0.37, 18.45], [2.86, 0.37, 18.6], [7.88, 5.51, 19.12], [4.54, 5.52, 19.23], [1.13, 5.56, 19.22], [6.16, 3.28, 19.84], [2.86, 3.33, 19.96], [9.46, 3.32, 20.01], [7.82, 1.08, 20.64], [4.54, 1.11, 20.69], [1.22, 1.12, 20.75], [6.17, 6.24, 21.4], [9.48, 6.25, 21.42], [2.85, 6.29, 21.44], [4.49, 4.03, 22.06], [7.82, 4.02, 22.16], [1.19, 4.08, 22.28], [6.12, 1.8, 22.9], [9.51, 1.85, 22.9], [2.94, 1.86, 23.04], [7.82, 6.99, 23.54], [1.24, 7.0, 23.6], [4.53, 6.95, 23.66], [6.06, 4.65, 24.25], [2.88, 4.77, 24.36], [9.32, 4.84, 24.64], [7.77, 2.39, 25.07], [1.27, 2.67, 25.23], [9.54, 0.46, 25.67], [2.87, 0.39, 25.75], [4.84, 2.44, 25.86], [6.33, 7.22, 25.91], [8.53, 14.61, 2.22], [0.11, 9.84, 2.26], [2.09, 7.78, 2.38], [5.32, 7.85, 2.44], [3.69, 10.07, 2.89], [7.1, 9.78, 3.02], [5.58, 12.26, 3.44], [2.08, 12.17, 3.76], [8.82, 12.05, 3.86], [0.42, 14.36, 4.43], [3.72, 14.41, 4.5], [7.06, 14.42, 4.61], [2.01, 9.26, 5.11], [5.35, 9.25, 5.18], [8.76, 9.2, 5.17], [3.77, 11.49, 5.83], [7.06, 11.45, 5.92], [0.45, 11.44, 6.05], [2.11, 13.71, 6.65], [5.42, 13.69, 6.71], [8.71, 13.66, 6.77], [3.72, 8.55, 7.4], [0.44, 8.51, 7.52], [7.04, 8.49, 7.38], [5.43, 10.77, 8.0], [2.1, 10.78, 8.14], [8.7, 10.72, 8.25], [3.8, 13.02, 8.88], [0.4, 12.96, 8.85], [7.02, 12.96, 9.05], [2.07, 7.92, 9.75], [8.66, 7.8, 9.54], [5.38, 7.81, 9.6], [3.91, 10.16, 10.17], [7.04, 10.01, 10.28], [0.5, 10.12, 10.53], [2.17, 12.43, 11.03], [8.6, 12.11, 11.26], [0.35, 14.33, 11.61], [6.96, 14.39, 11.8], [5.07, 12.31, 11.78], [3.81, 7.37, 11.88], [5.65, 9.53, 12.6], [8.46, 9.21, 12.66], [2.92, 10.38, 12.62], [0.28, 11.42, 13.26], [1.19, 8.36, 13.0], [5.68, 14.03, 14.05], [7.48, 11.75, 14.13], [2.46, 13.2, 14.02], [9.3, 13.94, 13.66], [3.76, 8.52, 14.52], [4.65, 11.38, 14.75], [1.98, 10.42, 15.23], [6.42, 9.18, 15.41], [9.27, 9.49, 15.51], [1.39, 7.54, 16.12], [9.76, 12.33, 16.26], [7.86, 14.36, 16.18], [4.53, 14.3, 16.46], [6.24, 12.11, 16.86], [2.8, 12.32, 17.01], [4.31, 9.87, 17.42], [7.84, 10.01, 17.77], [1.13, 10.05, 17.81], [9.49, 7.81, 18.49], [6.19, 7.77, 18.54], [2.84, 7.74, 18.59], [7.9, 12.9, 19.05], [4.56, 12.91, 19.17], [1.16, 12.94, 19.19], [6.15, 10.68, 19.84], [2.86, 10.72, 19.92], [9.44, 10.72, 20.09], [7.8, 8.48, 20.71], [4.51, 8.5, 20.71], [1.21, 8.53, 20.71], [6.18, 13.63, 21.36], [9.47, 13.65, 21.4], [2.86, 13.66, 21.42], [4.5, 11.43, 22.03], [7.81, 11.42, 22.19], [1.2, 11.46, 22.24], [6.11, 9.19, 22.93], [9.51, 9.24, 22.93], [2.94, 9.26, 23.03], [7.83, 14.39, 23.52], [1.25, 14.38, 23.6], [4.55, 14.34, 23.64], [6.06, 12.04, 24.25], [2.89, 12.15, 24.34], [9.3, 12.25, 24.66], [7.77, 9.78, 25.09], [1.26, 10.07, 25.22], [9.54, 7.85, 25.67], [2.86, 7.79, 25.75], [4.84, 9.83, 25.87], [6.34, 14.61, 25.9]], "top_of_the_easiest_route_A": [[2.48, 3.05, 0.0], [7.44, 1.54, 0.0], [0.8, 0.69, 0.02], [6.15, 6.2, 0.55], [5.23, 3.34, 0.74], [7.93, 4.27, 1.31], [3.5, 5.59, 1.38], [0.66, 5.25, 1.45], [4.3, 5.25, 26.66], [1.45, 5.59, 26.74], [6.94, 4.27, 26.8], [9.64, 3.34, 27.37], [8.72, 6.2, 27.56], [4.16, 0.69, 28.09], [2.48, 10.44, 0.0], [7.44, 8.93, 0.0], [0.8, 8.08, 0.02], [6.15, 13.59, 0.55], [5.23, 10.73, 0.74], [7.93, 11.66, 1.31], [3.5, 12.98, 1.38], [0.66, 12.64, 1.45], [4.3, 12.64, 26.66], [1.45, 12.98, 26.74], [6.94, 11.66, 26.8], [9.64, 10.73, 27.37], [8.72, 13.59, 27.56], [4.16, 8.08, 28.09], [8.54, 7.22, 2.21], [0.12, 2.45, 2.24], [2.1, 0.4, 2.36], [5.34, 0.47, 2.43], [3.7, 2.68, 2.89], [7.11, 2.4, 3.04], [5.57, 4.86, 3.47], [2.08, 4.77, 3.77], [8.82, 4.66, 3.86], [0.43, 6.96, 4.46], [3.73, 7.0, 4.52], [7.06, 7.01, 4.59], [2.04, 1.88, 5.08], [5.37, 1.87, 5.2], [8.77, 1.82, 5.2], [3.79, 4.08, 5.88], [7.05, 4.03, 5.96], [0.49, 4.06, 6.06], [2.13, 6.3, 6.69], [5.41, 6.27, 6.72], [8.72, 6.25, 6.72], [3.75, 1.14, 7.4], [0.46, 1.13, 7.41], [7.06, 1.12, 7.43], [5.42, 3.37, 8.15], [2.14, 3.36, 8.19], [8.73, 3.31, 8.26], [3.8, 5.59, 8.98], [0.47, 5.55, 8.93], [7.05, 5.54, 8.99], [2.11, 0.41, 9.63], [8.69, 0.41, 9.61], [5.38, 0.41, 9.64], [3.8, 2.63, 10.34], [7.06, 2.64, 10.4], [0.47, 2.63, 10.4], [2.27, 4.79, 11.23], [8.71, 4.81, 11.18], [0.44, 6.84, 11.63], [7.15, 7.06, 11.84], [5.37, 4.89, 11.44], [3.77, -0.26, 11.87], [5.42, 2.03, 12.58], [8.4, 1.81, 12.71], [0.26, 4.12, 13.3], [2.12, 2.02, 12.56], [5.67, 6.6, 14.01], [7.31, 4.3, 13.89], [2.25, 5.93, 14.14], [9.19, 6.66, 14.08], [3.65, 1.05, 14.58], [4.46, 4.0, 14.53], [1.89, 3.02, 15.24], [6.32, 1.85, 15.34], [9.18, 2.13, 15.5], [1.3, 0.04, 16.19], [9.75, 4.9, 16.31], [7.77, 6.93, 16.3], [4.54, 6.87, 16.46], [6.14, 4.63, 16.76], [2.75, 4.91, 16.98], [4.33, 2.52, 17.43], [7.78, 2.61, 17.79], [1.1, 2.65, 17.82], [9.45, 0.41, 18.5], [6.17, 0.38, 18.54], [2.83, 0.36, 18.56], [7.85, 5.49, 19.05], [4.52, 5.5, 19.16], [1.14, 5.56, 19.18], [6.11, 3.3, 19.84], [2.83, 3.33, 19.9], [9.42, 3.34, 20.08], [7.78, 1.09, 20.7], [4.49, 1.11, 20.71], [1.19, 1.13, 20.71], [6.16, 6.23, 21.36], [9.46, 6.26, 21.4], [2.83, 6.27, 21.42], [4.48, 4.04, 22.03], [7.79, 4.03, 22.18], [1.18, 4.07, 22.24], [6.09, 1.8, 22.93], [9.49, 1.85, 22.92], [2.92, 1.87, 23.02], [7.81, 6.99, 23.52], [1.24, 6.98, 23.6], [4.53, 6.94, 23.65], [6.05, 4.65, 24.25], [2.88, 4.76, 24.34], [9.3, 4.86, 24.66], [7.76, 2.39, 25.09], [1.26, 2.67, 25.22], [9.53, 0.46, 25.67], [2.85, 0.39, 25.75], [4.83, 2.44, 25.87], [6.34, 7.22, 25.9], [8.54, 14.61, 2.21], [0.12, 9.84, 2.25], [2.1, 7.78, 2.37], [5.34, 7.85, 2.44], [3.7, 10.07, 2.89], [7.11, 9.79, 3.03], [5.57, 12.26, 3.45], [2.08, 12.16, 3.76], [8.82, 12.06, 3.86], [0.44, 14.35, 4.46], [3.72, 14.4, 4.51], [7.05, 14.41, 4.58], [2.04, 9.26, 5.09], [5.38, 9.25, 5.19], [8.78, 9.2, 5.18], [3.78, 11.48, 5.85], [7.06, 11.43, 5.93], [0.48, 11.44, 6.04], [2.12, 13.69, 6.67], [5.4, 13.67, 6.69], [8.73, 13.66, 6.71], [3.76, 8.53, 7.4], [0.47, 8.51, 7.43], [7.08, 8.49, 7.42], [5.44, 10.73, 8.07], [2.1, 10.74, 8.15], [8.72, 10.72, 8.2], [3.8, 12.96, 8.89], [0.45, 12.96, 8.9], [7.03, 12.93, 8.97], [2.13, 7.79, 9.59], [8.74, 7.78, 9.64], [5.45, 7.77, 9.67], [3.85, 10.03, 10.22], [7.09, 10.0, 10.34], [0.55, 9.93, 10.6], [2.09, 12.32, 11.02], [8.64, 12.14, 11.16], [0.56, 14.42, 11.83], [7.06, 14.38, 11.73], [5.26, 12.17, 11.65], [3.66, 7.38, 11.9], [5.69, 9.46, 12.62], [8.71, 9.24, 12.62], [3.02, 10.48, 12.73], [0.26, 11.41, 13.31], [1.17, 8.59, 13.47], [5.82, 14.05, 14.06], [7.47, 11.68, 14.13], [2.42, 13.15, 14.11], [9.09, 14.1, 14.1], [3.74, 8.55, 14.6], [4.69, 11.4, 14.78], [1.96, 10.46, 15.37], [6.4, 9.15, 15.41], [9.26, 9.46, 15.43], [1.3, 7.54, 16.26], [9.71, 12.29, 16.38], [7.78, 14.4, 16.4], [4.59, 14.32, 16.48], [6.2, 12.1, 16.94], [2.81, 12.35, 17.06], [4.35, 9.9, 17.5], [7.82, 9.98, 17.73], [1.07, 10.09, 17.9], [9.46, 7.77, 18.43], [6.19, 7.75, 18.48], [2.85, 7.76, 18.59], [7.86, 12.89, 19.12], [4.53, 12.91, 19.22], [1.13, 12.95, 19.2], [6.14, 10.67, 19.85], [2.84, 10.72, 19.96], [9.44, 10.72, 20.01], [7.8, 8.46, 20.67], [4.5, 8.48, 20.69], [1.2, 8.51, 20.74], [6.15, 13.62, 21.4], [9.46, 13.64, 21.42], [2.83, 13.67, 21.44], [4.48, 11.42, 22.06], [7.81, 11.4, 22.17], [1.18, 11.46, 22.28], [6.1, 9.18, 22.91], [9.5, 9.23, 22.91], [2.92, 9.25, 23.03], [7.81, 14.38, 23.54], [1.23, 14.38, 23.6], [4.52, 14.33, 23.66], [6.06, 12.04, 24.25], [2.87, 12.15, 24.35], [9.31, 12.24, 24.64], [7.76, 9.78, 25.08], [1.26, 10.06, 25.22], [9.53, 7.85, 25.67], [2.86, 7.78, 25.75], [4.84, 9.83, 25.86], [6.33, 14.61, 25.91]]}, "run_times": ["search for forms and paths on the learned potential PET-MAD, 2 runs (223 to 225 atoms): 737 to 5,681 s each on 16 vCPUs (AMD EPYC, Intel Xeon).", "r²SCAN relaxations of forms, paths and saddles in the DFT code, 29 runs (223 to 225 atoms): 216 to 3,968 s each on 16 vCPUs (AMD EPYC, Intel Xeon, Intel Xeon Platinum 8488C).", "search for forms and paths on the learned potential PET-MAD, 13 runs (127 to 225 atoms): 3 to 854 s each on 8 vCPUs (AMD EPYC, Intel Xeon).", "r²SCAN single point, with a search for lower electronic states, in the DFT code, 29 runs (223 to 225 atoms): 100 to 125 s each on one H100.", "PBEsol stresses of the perfect crystal, for its lattice, in the DFT code (1 atoms): 38 s on 16 vCPUs (Intel Xeon).", "PBEsol single point, with a search for lower electronic states, in the DFT code, 14 runs (127 to 225 atoms): 16 to 62 s each on one H100.", "RPBE stresses of the perfect crystal, for its lattice, in the DFT code (1 atoms): 9 s on 16 vCPUs (Intel Xeon).", "RPBE single point, with a search for lower electronic states, in the DFT code, 14 runs (127 to 225 atoms): 19 to 76 s each on one H100.", "r²SCAN relaxations of forms, paths and saddles in the DFT code, 5 runs (127 to 129 atoms): 274 to 1,392 s each on 8 vCPUs (AMD EPYC, Intel Xeon).", "r²SCAN single point, with a search for lower electronic states, in the DFT code, 5 runs (127 to 129 atoms): 503 to 2,206 s each on 16 vCPUs (Intel Xeon)."]}